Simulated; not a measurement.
{"formula": "SnAs2O7", "space_group": "P2_1/c", "property": "band gap", "method": {"name": "HSE06, without phonons or spin–orbit coupling, but for the values that name the coupling", "program": "dft", "known_error": "In our tests on crystals other than halides to which it gave 4 to 6 eV, HSE06 missed 14 measured band gaps by 0.4 eV on average, nearly always too narrow, and 28 edges of absorption by as much, either way."}, "notes": ["The change that spin–orbit coupling makes to the gap is from HSE06 made self-consistent with it.", "Coordinates of k are in the reciprocal axes of the conventional cell."], "caution": "The crystal's structure or ground state is in some doubt; see the notes after the results.", "values": {"band_gap_eV": 4.79, "gap_type": "direct", "valence_top_at": "Γ", "conduction_bottom_at": "Γ", "least_direct_gap_eV": 4.79, "band_gap_with_spin_orbit_eV": 4.79, "least_direct_gap_with_spin_orbit_eV": 4.79}, "structure": {"cell": {"a": 5.163, "b": 13.093, "c": 9.683, "beta": 121.03}, "sites": [["Sn", "4e", 0.1447, 0.154, 0.3453], ["As", "4e", 0.262, 0.6868, 0.5647], ["As", "4e", 0.3745, 0.0159, 0.6918], ["O", "4e", 0.0497, 0.1801, 0.1166], ["O", "4e", 0.1415, 0.5303, 0.2484], ["O", "4e", 0.2009, 0.7468, 0.1926], ["O", "4e", 0.22, 0.1165, 0.5692], ["O", "4e", 0.3122, 0.5598, 0.6318], ["O", "4e", 0.4191, 0.2192, 0.9292], ["O", "4e", 0.4848, 0.5731, 0.1101]], "relaxed_in": "r²SCAN", "starting_structure": "a guess, made by putting other elements into another crystal's structure, and relaxing or resizing it with learned potentials"}, "ground_state": {"method": "r²SCAN", "program": "dft", "energy_above_hull_meV_per_atom": 0, "band_gap_eV": 3.59, "band_gap_with_spin_orbit_eV": 3.59, "magnetic_order": "none"}, "notes_on_the_results": {"notes": ["The valence bands are as high at the zone-boundary point k = (0, 0.5, 0), to within 0.01 eV.", "The remaining notes are on the crystal's structure and ground state.", "Learned potentials relaxed some other structures of this formula and put them higher, and DFT didn't calculate them, so one may still be lower."]}, "run_times": {"this_property": ["HSE06 single point with band energies, 2 runs (40 atoms): 31 s (8 k-points, bands at 2 k-points) and 49 s (12 k-points, bands at 6 k-points) on 16 vCPUs (AMD EPYC).", "HSE06+SOC single point with band energies (40 atoms, 8 k-points, bands at 2 k-points): 2.6 min on 32 vCPUs (Intel Xeon).", "Together these used 1.7 vCPU-hours."]}}